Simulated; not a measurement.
{"material": "amorphous Si₇₁Sc₂₉ oxynitride with 18% N", "family": "silicate, aluminate and oxynitride glasses", "design": {"Al": 0, "Mg": 0, "Sr": 0, "La": 0, "Y": 0, "Sc": 29, "Ta": 0, "Ti": 0, "nitrogen": 18}, "nominal_atomic_percent": {"Si": 26.28, "Sc": 10.73, "O": 51.65, "N": 11.34}, "method": "One small cell of this glass, which a learned potential quenched from the melt. r²SCAN in the DFT code relaxed the atoms without spin, in a cell whose volume the potential had set, and HSE06 was run on the result. A gap lies between a cell's highest filled and lowest empty levels at Γ, so tail and defect states count. The formation energy is from the elements' crystals and O₂ and N₂ molecules, with no correction. The quench is many orders of magnitude faster than any real melt's, and the glass has no hydrogen or pores, so a deposited film may be denser or lighter. This composition may crystallise, unmix or lose nitrogen when it is really melted.", "check_against_measurements": "None of these values has been checked against measurements.", "atoms_in_the_cell": {"N": 9, "O": 42, "Sc": 9, "Si": 21}, "shows_crystalline_order": false, "formation_energy_ev_per_atom": -2.745, "r2scan_gap_ev": 3.579, "hse06_gap_ev": 4.821, "relaxation": {"converged": true, "steps": 11, "energy_change_ev": -0.165, "largest_force_left_ev_per_angstrom": 0.037}, "structure_from_the_learned_potential": {"cubic_cell_side_angstrom": 10.203, "positions_angstrom": {"N": [[7.339, 8.67, 1.307], [5.164, 7.185, 5.69], [0.5, 5.213, 0.286], [0.306, 9.096, 6.992], [3.334, 5.019, 2.083], [4.174, 5.35, 7.018], [8.442, 0.685, 7.67], [8.038, 6.232, 0.054], [3.161, 5.898, 9.641]], "O": [[6.1, 1.562, 7.889], [1.751, 2.948, 1.06], [5.523, 5.088, 0.461], [3.692, 1.758, 6.765], [7.772, 4.059, 1.449], [7.076, 6.023, 7.261], [3.921, 0.925, 9.3], [0.593, 1.357, 6.107], [4.483, 3.412, 8.758], [5.993, 8.143, 9.569], [1.319, 7.76, 0.381], [4.584, 9.295, 4.145], [2.517, 0.422, 1.385], [6.972, 1.726, 0.667], [0.33, 9.488, 2.152], [8.607, 8.299, 8.784], [10.171, 0.029, 9.566], [2.941, 5.954, 4.66], [7.497, 4.004, 9.059], [0.748, 6.659, 8.29], [6.196, 4.492, 5.258], [4.871, 9.947, 1.299], [2.05, 7.49, 2.793], [8.609, 4.218, 4.158], [1.985, 3.836, 8.616], [9.618, 7.205, 2.382], [7.062, 8.194, 4.118], [7.387, 2.175, 5.705], [9.195, 1.889, 2.025], [9.4, 4.238, 7.036], [2.51, 7.613, 6.62], [10.099, 2.673, 9.491], [4.603, 7.388, 1.444], [2.879, 2.599, 3.463], [4.254, 2.428, 1.261], [6.331, 9.822, 6.059], [9.342, 9.866, 4.594], [0.108, 6.673, 5.797], [1.517, 3.66, 5.882], [0.877, 5.127, 3.244], [1.845, 10.049, 4.676], [6.789, 2.596, 3.28]], "Sc": [[2.436, 1.983, 5.27], [0.488, 0.969, 0.996], [2.992, 9.478, 3.134], [8.5, 8.891, 3.058], [0.435, 2.812, 7.39], [9.398, 5.266, 1.985], [8.715, 5.693, 8.199], [7.898, 2.041, 9.181], [0.056, 4.806, 5.197]], "Si": [[7.088, 0.901, 6.682], [0.738, 7.977, 1.86], [7.675, 2.425, 1.923], [1.033, 3.723, 10.011], [5.828, 5.703, 6.335], [7.077, 4.871, 0.155], [0.908, 7.528, 6.882], [4.504, 1.907, 8.124], [7.601, 7.857, 10.017], [0.403, 10.056, 5.533], [3.102, 3.279, 2.045], [9.443, 9.647, 8.249], [3.598, 6.607, 5.99], [5.676, 8.581, 0.947], [4.188, 5.908, 0.849], [1.483, 6.386, 9.744], [2.323, 5.852, 3.201], [7.262, 3.406, 4.639], [5.807, 8.631, 5.001], [3.924, 0.928, 0.71], [3.518, 4.672, 8.432]]}}, "structure_relaxed_by_dft": {"cubic_cell_side_angstrom": 10.203, "positions_angstrom": {"N": [[7.378, 8.678, 1.281], [5.14, 7.168, 5.655], [0.571, 5.214, 0.33], [0.325, 9.138, 7.042], [3.351, 5.018, 2.094], [4.157, 5.339, 6.997], [8.409, 0.666, 7.647], [8.059, 6.222, 10.203], [3.199, 5.898, 9.647]], "O": [[6.076, 1.562, 7.867], [1.813, 2.919, 1.016], [5.549, 5.078, 0.496], [3.614, 1.794, 6.818], [7.829, 4.063, 1.434], [7.051, 6.012, 7.193], [3.918, 0.964, 9.327], [0.528, 1.415, 6.047], [4.502, 3.431, 8.771], [6.005, 8.087, 9.556], [1.334, 7.783, 0.362], [4.517, 9.273, 4.126], [2.567, 0.417, 1.425], [7.078, 1.697, 0.656], [0.42, 9.485, 2.202], [8.605, 8.272, 8.752], [10.047, 0.067, 9.623], [2.886, 5.943, 4.684], [7.473, 4.001, 9.045], [0.779, 6.654, 8.309], [6.162, 4.467, 5.21], [4.947, 9.957, 1.251], [2.044, 7.461, 2.789], [8.604, 4.215, 4.18], [1.993, 3.874, 8.604], [9.631, 7.189, 2.334], [6.994, 8.191, 4.076], [7.368, 2.159, 5.683], [9.267, 1.93, 2.063], [9.388, 4.214, 7.035], [2.502, 7.632, 6.61], [10.123, 2.696, 9.494], [4.632, 7.394, 1.451], [2.806, 2.641, 3.467], [4.298, 2.413, 1.322], [6.279, 9.83, 6.01], [9.317, 9.799, 4.628], [0.05, 6.689, 5.881], [1.517, 3.691, 5.905], [0.869, 5.106, 3.261], [1.816, 10.058, 4.727], [6.823, 2.575, 3.251]], "Sc": [[2.399, 2.015, 5.284], [0.508, 0.966, 1.02], [2.894, 9.475, 3.185], [8.475, 8.839, 3.089], [0.459, 2.832, 7.392], [9.445, 5.243, 1.979], [8.667, 5.704, 8.141], [7.916, 2.049, 9.152], [0.036, 4.826, 5.233]], "Si": [[7.057, 0.885, 6.654], [0.753, 7.974, 1.849], [7.738, 2.432, 1.918], [1.068, 3.724, 10.007], [5.797, 5.673, 6.283], [7.105, 4.87, 0.154], [0.908, 7.556, 6.917], [4.492, 1.923, 8.134], [7.613, 7.845, 10.003], [0.361, 10.082, 5.556], [3.123, 3.274, 2.051], [9.403, 9.65, 8.262], [3.579, 6.613, 5.991], [5.71, 8.573, 0.915], [4.222, 5.918, 0.865], [1.514, 6.39, 9.754], [2.317, 5.831, 3.209], [7.257, 3.39, 4.621], [5.753, 8.631, 4.977], [3.963, 0.921, 0.735], [3.533, 4.675, 8.423]]}}, "run_times": ["a learned potential's quench at 7 K/ps in LAMMPS, 4 melts to a run, 4 runs (397 to 400 atoms): 3,496 to 4,926 s each on 4 vCPUs (AMD EPYC).", "a learned potential's quench of 6 small cells in LAMMPS (81 atoms): 208 s on 4 vCPUs (Intel Xeon).", "r²SCAN relaxation, 6 runs (81 atoms): 26 to 90 s each on 16 vCPUs (AMD EPYC, Intel Xeon).", "r²SCAN single point, 6 runs (81 atoms): 6 to 15 s each on 16 vCPUs (AMD EPYC, Intel Xeon).", "HSE06 single point, 6 runs (81 atoms): 12 to 22 s each on 16 vCPUs (AMD EPYC, Intel Xeon)."]}